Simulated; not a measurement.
{"material": "Pm-3m ScRh₃(100) on Pnma YCuS₂(100)", "family": "metals on semiconductors and insulators", "design": {"substrate": "YCuS2", "film": "ScRh3", "fit": 1}, "method": "One abrupt interface between two stoichiometric slabs in vacuum, at 0 K, with the film strained to the substrate. Indices are on the axes of each space group's standard setting. Each crystal was relaxed beforehand in r²SCAN+rVV10 in VASP. The learned potential PET-MAD ranked its faces and endings, and with D3 chose the arrangement, and but for magnetic metals and some other magnets set the film's thinning and inner displacements and each slab's far face, which DFT holds as they are. r²SCAN+rVV10 in our DFT code (PAW, 480 eV, dipole correction) relaxed up to 6 Å on each side of the interface, and the same atoms of each slab alone, for up to three pairs of endings. The values are those of the pair with the highest work of separation less the cost of its two cuts, which is the potential's less what the bare slabs gain in DFT. Band edges are those of the unstrained bulk crystals in HSE06, plus any spin–orbit shift from r²SCAN in VASP, lined up by the atoms' potentials in each slab's middle, and followed to the interface along any field there.", "check_against_measurements": {"summary": "The barriers were compared with published measurements on 249 pairs, whatever face was measured and with a pair's two barriers related by its measured gap, and were 0.45 eV off for electrons and 0.53 for holes (root mean square), with the largest misses on wide gaps. Their differences between two substrates under one metal beat predicting none, though for electrons only narrowly without the gaps of over 5 eV, but those between two metals on one substrate didn't: they were 0.44 eV off against 0.38, though 70% of those measured at 0.2 eV or more had the right sign. The works were compared with those of 62 pairs, mostly from liquid drops on ceramics or glass and then raised by 28% (the median by which the solid metals' calculated surface energies exceed their liquids' measured surface tensions), and were 0.76 J/m² too high on average, most of all on nitrides, SiC and diamond, and their differences were worse than predicting none (1.04 against 0.54 J/m²). The dipole is unchecked. Where two metals' barriers were calculated to differ by 0.65 eV or more, the measured difference was typically a third of that, so a ranking of metals is the calculation's, and may not hold in real contacts. The 25 electron barriers that were calculated at 0.6 eV or less, with 1.5 eV or more for holes, were 0.5 eV too low on average. About a fifth of the library was added after this comparison: most of its magnets, ordered alloys and semimetals, every crystal of over 24 atoms, and those with Pr, Nd or a noble gas. Eleven electron barriers with those metals, seven of them Cr's, were then 0.77 eV off, or 0.43 without Cr on BN, which was 2.2 eV too low. Three more were stopped unfinished.", "properties": {"electron barrier": {"bar": "missed, with an error in a change of substrate of 0.63 eV, against a bar of 0.40 and 1.31 for predicting no change", "least_change_taken_as_resolved": "0.65 eV"}, "hole barrier": {"bar": "missed, with an error in a change of substrate of 0.80 eV, against a bar of 0.40 and 1.71 for predicting no change", "least_change_taken_as_resolved": "0.8 eV"}}, "failed": {"a barrier's change between two metals on one substrate": "an error of 0.44 eV, against a bar of 0.40 and 0.38 for predicting no change", "work of separation": "an error in a change of 1.04 J/m², against a bar of 0.45 and 0.54 for predicting no change"}}, "known_limit": "Against measurements of liquid metals on crystals with a gap, this method's works of separation did worse than predicting no change. They are those of ideal, clean faces, and can be many times the measured ones, above all on diamond, SiC and nitrides.", "warnings": ["Nothing tests how far the two crystals would react in time, or whether this interface could be grown. Other faces, endings or oxygen contents can give very different values."], "caution": "Some of these results are doubtful; see the notes after them.", "substrate": {"formula": "YCuS2", "space_group": "Pnma", "lattice_lengths_A": [13.398, 3.93, 6.229], "face": "(100)", "cells_in_the_ending": 1, "outer_planes_before_relaxing": "S, Y at 0.9 Å, CuS at 2.2 Å", "on_the_relaxed_bare_face": "each element's outermost atom lies at a depth of 0.0 Å for S, 1.0 Å for Y and 2.1 Å for Cu", "hse06_gap_eV": 2.65, "r2scan_rvv10_gap_without_spin_orbit_coupling_eV": 1.89, "spin_orbit_coupling_included": true, "bare_ionisation_energy_eV": 6.22, "bare_electron_affinity_eV": 3.57}, "film": {"formula": "ScRh3", "space_group": "Pm-3m", "lattice_lengths_A": [3.891, 3.891, 3.891], "face": "(100)", "cells_in_the_ending": 1, "outer_planes_before_relaxing": "Rh₂, ScRh at 1.9 Å", "on_the_relaxed_bare_face": "each element's outermost atom lies at a depth of 0.0 Å for Rh and 1.9 Å for Sc", "note": "The lattice lengths are the unstrained crystal's, and the bare levels the strained film's.", "bare_work_function_eV": 4.95}, "fit": "5 cells of ScRh₃(100) on 3 of YCuS₂(100), with [010] along [010], in 73.4 Å² and 132 atoms; the film is strained by +1.0% and −3.9% in the plane and +1.9% along its normal", "values": {"electron_barrier_eV": 0.98, "hole_barrier_eV": 1.67, "work_of_separation_J_per_m2": 2.38, "shortest_distance_across_A": 2.2, "interface_dipole_eV": 0.4}, "standard_errors": {}, "definitions": {"electron_barrier_eV": "The substrate's conduction edge less the Fermi level.", "hole_barrier_eV": "The Fermi level less the substrate's valence edge.", "work_of_separation_J_per_m2": "The energy to part the interface into two relaxed slabs, with the film still strained.", "shortest_distance_across_A": "The shortest distance between an atom of the substrate and one of the film.", "interface_dipole_eV": "How far joining raises the film's levels against the substrate's, from where a common vacuum level puts them."}, "search": ["the learned potential PET-MAD, with D3's dispersion, relaxed 32 placings of 2 pairs of endings, and has a work of separation of 2.53 J/m² for this one", "YCuS₂ ends, before relaxing and in one cell of its face, in S, Y at 0.9 Å, CuS at 2.2 Å", "ScRh₃ ends, before relaxing and in one cell of its face, in Rh₂, ScRh at 1.9 Å"], "other_endings": ["in the same DFT with ScRh₃ ending in ScRh, Rh₂ at 1.9 Å, which ranks 0.51 J/m² behind: electron barrier 0.67 eV, hole barrier 1.98 eV, dipole +0.17 eV and work of separation 1.87 J/m², with a bare work function of 4.41 eV for ScRh₃ and Rh–S nearest across (its joined cell's furthest atom, of S, moved 1.71 Å; less sure, for a rearranged joined cell)"], "bonding": "shortest distance across 2.20 Å (Rh–S, the film's atom first); contacts within 1.17 times their covalent radii and 0.7 Å of both atoms' shortest: Rh–S 16.3 per nm² at 2.20–2.46 Å, Rh–Y 9.5 per nm² at 2.56–3.01 Å", "structure": {"cell_A": [[3.93, 0.0, 0.0], [0.0, 18.688, 0.0], [0.0, 0.0, 43.2]], "symbols": "S Y Cu S S Cu Y S S Y Cu S S Cu Y S S Y Cu S S Cu Y S S Y Cu S S Cu Y S S Y Cu S S Cu Y S S Y Cu S S Cu Y S S Y Cu S S Cu Y S S Y Cu S S Cu Y S S Y Cu S S Cu Y S Sc Rh Rh Rh Sc Rh Rh Rh Sc Rh Rh Rh Sc Rh Rh Rh Sc Rh Rh Rh Sc Rh Rh Rh Sc Rh Rh Rh Sc Rh Rh Rh Sc Rh Rh Rh Sc Rh Rh Rh Sc Rh Rh Rh Sc Rh Rh Rh Sc Rh Rh Rh Sc Rh Rh Rh Sc Rh Rh Rh", "substrate_atoms": 72, "positions_from_the_learned_potential_A": [[2.95, 4.71, 6.54], [0.99, 18.5, 7.6], [2.96, 3.86, 8.64], [2.95, 1.51, 8.75], [0.98, 4.64, 9.86], [0.98, 2.31, 9.87], [2.95, 6.21, 11.08], [0.98, 1.49, 12.01], [2.95, 4.61, 13.24], [0.98, 3.09, 14.18], [2.95, 5.46, 15.36], [2.95, 1.57, 15.46], [0.98, 4.66, 16.49], [0.98, 0.77, 16.6], [2.95, 3.14, 17.77], [0.98, 1.62, 18.71], [2.95, 4.74, 19.94], [0.98, 0.07, 20.85], [2.95, 3.82, 22.08], [2.95, 1.44, 22.33], [0.98, 4.61, 23.24], [0.98, 2.24, 23.41], [2.95, 6.12, 24.62], [0.98, 1.18, 25.49], [2.95, 10.94, 6.54], [0.99, 6.04, 7.6], [2.96, 10.09, 8.64], [2.95, 7.74, 8.75], [0.98, 10.87, 9.86], [0.98, 8.54, 9.87], [2.95, 12.44, 11.08], [0.98, 7.72, 12.01], [2.95, 10.84, 13.24], [0.98, 9.32, 14.18], [2.95, 11.69, 15.36], [2.95, 7.8, 15.46], [0.98, 10.89, 16.49], [0.98, 7.0, 16.6], [2.95, 9.37, 17.77], [0.98, 7.85, 18.71], [2.95, 10.97, 19.94], [0.98, 6.22, 20.9], [2.95, 10.02, 22.01], [2.95, 7.69, 22.26], [0.98, 10.84, 23.1], [0.98, 8.49, 23.25], [2.95, 12.12, 24.52], [0.98, 8.37, 25.52], [2.95, 17.17, 6.54], [0.99, 12.27, 7.6], [2.96, 16.32, 8.64], [2.95, 13.97, 8.75], [0.98, 17.1, 9.86], [0.98, 14.77, 9.87], [2.95, 18.67, 11.08], [0.98, 13.95, 12.01], [2.95, 17.06, 13.24], [0.98, 15.54, 14.18], [2.95, 17.92, 15.36], [2.95, 14.03, 15.46], [0.98, 17.12, 16.49], [0.98, 13.22, 16.6], [2.95, 15.6, 17.77], [0.98, 14.08, 18.71], [2.95, 17.2, 19.94], [0.98, 12.49, 20.88], [2.95, 16.14, 21.93], [2.95, 13.89, 22.39], [0.98, 17.01, 22.9], [0.98, 14.6, 23.58], [2.95, 18.13, 24.41], [0.98, 15.61, 25.63], [2.95, 10.28, 36.66], [0.98, 8.41, 36.63], [2.95, 8.42, 34.7], [0.98, 10.28, 34.7], [2.95, 10.29, 32.73], [0.98, 8.42, 32.74], [2.95, 8.4, 30.79], [0.98, 10.26, 30.76], [2.95, 10.19, 28.84], [0.98, 8.41, 28.71], [2.95, 8.41, 26.68], [0.98, 10.41, 26.73], [2.95, 6.55, 36.66], [0.98, 4.68, 36.63], [2.95, 4.68, 34.7], [0.98, 6.54, 34.7], [2.95, 6.55, 32.73], [0.98, 4.68, 32.74], [2.95, 4.69, 30.77], [0.98, 6.57, 30.76], [2.95, 6.59, 28.79], [0.98, 4.71, 28.85], [2.95, 4.64, 26.97], [0.98, 6.41, 26.76], [2.95, 2.81, 36.66], [0.98, 0.94, 36.63], [2.95, 0.94, 34.7], [0.98, 2.81, 34.7], [2.95, 2.81, 32.73], [0.98, 0.94, 32.74], [2.95, 0.92, 30.76], [0.98, 2.79, 30.78], [2.95, 2.79, 28.85], [0.98, 0.95, 28.73], [2.95, 1.01, 26.76], [0.98, 3.01, 26.82], [2.95, 17.76, 36.66], [0.98, 15.89, 36.63], [2.95, 15.89, 34.7], [0.98, 17.76, 34.7], [2.95, 17.76, 32.73], [0.98, 15.89, 32.74], [2.95, 15.91, 30.76], [0.98, 17.75, 30.69], [2.95, 17.75, 28.71], [0.98, 15.89, 28.72], [2.95, 15.83, 26.68], [0.98, 17.76, 26.68], [2.95, 14.02, 36.66], [0.98, 12.15, 36.63], [2.95, 12.15, 34.7], [0.98, 14.02, 34.7], [2.95, 14.02, 32.73], [0.98, 12.15, 32.74], [2.95, 12.16, 30.77], [0.98, 14.04, 30.76], [2.95, 14.07, 28.8], [0.98, 12.15, 28.85], [2.95, 12.05, 27.09], [0.98, 13.57, 26.48]], "relaxed_positions_A": [[2.95, 4.71, 6.54], [0.99, 18.5, 7.6], [2.96, 3.86, 8.64], [2.95, 1.51, 8.75], [0.98, 4.64, 9.86], [0.98, 2.31, 9.87], [2.95, 6.21, 11.08], [0.98, 1.49, 12.01], [2.95, 4.61, 13.24], [0.98, 3.09, 14.18], [2.95, 5.46, 15.36], [2.95, 1.57, 15.46], [0.98, 4.66, 16.49], [0.98, 0.77, 16.6], [2.95, 3.14, 17.77], [0.98, 1.62, 18.71], [2.95, 4.74, 19.94], [0.98, 0.06, 20.86], [2.95, 3.83, 22.08], [2.95, 1.44, 22.33], [0.98, 4.64, 23.23], [0.98, 2.26, 23.36], [2.95, 6.13, 24.67], [0.98, 1.21, 25.49], [2.95, 10.94, 6.54], [0.99, 6.04, 7.6], [2.96, 10.09, 8.64], [2.95, 7.74, 8.75], [0.98, 10.87, 9.86], [0.98, 8.54, 9.87], [2.95, 12.44, 11.08], [0.98, 7.72, 12.01], [2.95, 10.84, 13.24], [0.98, 9.32, 14.18], [2.95, 11.69, 15.36], [2.95, 7.8, 15.46], [0.98, 10.89, 16.49], [0.98, 7.0, 16.6], [2.95, 9.37, 17.77], [0.98, 7.85, 18.71], [2.95, 10.97, 19.94], [0.98, 6.21, 20.92], [2.95, 10.01, 22.0], [2.95, 7.7, 22.26], [0.98, 10.84, 23.09], [0.98, 8.48, 23.23], [2.95, 12.1, 24.56], [0.98, 8.37, 25.52], [2.95, 17.17, 6.54], [0.99, 12.27, 7.6], [2.96, 16.32, 8.64], [2.95, 13.97, 8.75], [0.98, 17.1, 9.86], [0.98, 14.77, 9.87], [2.95, 18.67, 11.08], [0.98, 13.95, 12.01], [2.95, 17.06, 13.24], [0.98, 15.54, 14.18], [2.95, 17.92, 15.36], [2.95, 14.03, 15.46], [0.98, 17.12, 16.49], [0.98, 13.22, 16.6], [2.95, 15.6, 17.77], [0.98, 14.08, 18.71], [2.95, 17.2, 19.94], [0.98, 12.49, 20.9], [2.95, 16.14, 21.94], [2.95, 13.89, 22.43], [0.98, 17.03, 22.91], [0.98, 14.57, 23.61], [2.95, 18.12, 24.47], [0.98, 15.63, 25.63], [2.95, 10.28, 36.67], [0.99, 8.41, 36.65], [2.95, 8.41, 34.72], [0.98, 10.28, 34.72], [2.95, 10.28, 32.74], [0.98, 8.41, 32.76], [2.95, 8.4, 30.79], [0.98, 10.27, 30.79], [2.95, 10.2, 28.84], [0.98, 8.4, 28.77], [2.95, 8.41, 26.71], [0.98, 10.36, 26.76], [2.95, 6.54, 36.67], [0.99, 4.67, 36.65], [2.95, 4.68, 34.72], [0.98, 6.54, 34.72], [2.95, 6.55, 32.74], [0.98, 4.68, 32.76], [2.95, 4.69, 30.79], [0.98, 6.56, 30.78], [2.95, 6.57, 28.78], [0.98, 4.7, 28.89], [2.95, 4.59, 26.97], [0.98, 6.43, 26.8], [2.95, 2.81, 36.67], [0.99, 0.94, 36.65], [2.95, 0.94, 34.72], [0.98, 2.8, 34.72], [2.95, 2.81, 32.74], [0.98, 0.94, 32.76], [2.95, 0.92, 30.78], [0.98, 2.8, 30.82], [2.95, 2.78, 28.88], [0.98, 0.95, 28.78], [2.95, 1.02, 26.79], [0.98, 3.03, 26.81], [2.95, 17.76, 36.67], [0.99, 15.89, 36.65], [2.95, 15.89, 34.72], [0.98, 17.76, 34.72], [2.95, 17.76, 32.74], [0.98, 15.89, 32.76], [2.95, 15.91, 30.77], [0.98, 17.76, 30.72], [2.95, 17.76, 28.71], [0.98, 15.9, 28.76], [2.95, 15.85, 26.73], [0.98, 17.78, 26.72], [2.95, 14.02, 36.67], [0.99, 12.15, 36.65], [2.95, 12.15, 34.72], [0.98, 14.02, 34.72], [2.95, 14.02, 32.74], [0.98, 12.15, 32.76], [2.95, 12.16, 30.79], [0.98, 14.04, 30.8], [2.95, 14.08, 28.83], [0.98, 12.15, 28.89], [2.95, 12.09, 27.11], [0.98, 13.62, 26.54]], "largest_force_eV_per_A": 0.042}, "notes_on_the_results": {"warnings": ["The joined cell has rearranged, moving an atom of S in YCuS₂ by 1.7 Å, and another search could end elsewhere."]}, "run_times": ["structure search with the learned potential PET-MAD and D3 (132 atoms): 198 s on 16 vCPUs (Intel Xeon).", "r²SCAN+rVV10 potentials and edges of a bulk crystal in our DFT code (16 atoms): 5 s on 16 vCPUs (AMD EPYC).", "HSE06 band edges of a bulk crystal in our DFT code (16 atoms): 10 s on 16 vCPUs (AMD EPYC).", "r²SCAN+rVV10 relaxation of a slab in our DFT code, 5 runs (60 to 132 atoms): 48 to 548 s each on 16 vCPUs (AMD EPYC, Intel Xeon).", "r²SCAN+rVV10 single point of a slab in our DFT code, 5 runs (60 to 132 atoms): 71 to 250 s each on 16 vCPUs (AMD EPYC, Intel Xeon)."]}